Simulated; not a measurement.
{"formula": "Pt2Bi3Te", "space_group": "P2_1", "property": "plasma frequency and Fermi velocity", "method": {"name": "r²SCAN+rVV10", "program": "The DFT code and BoltzTraP2 26.3.1", "known_error": "In our tests on 28 metals, its plasma frequencies missed the measured ones by 13% in the median and were mostly too high, most of all in the magnets Fe and FeSn, at 1.7 and 2.6 times the measured."}, "notes": ["BoltzTraP2 interpolated the bands from 510 irreducible k-points. The sums over the Fermi surface are at 300 K, without spin–orbit coupling. The plasma frequency is Drude's, unscreened. All electrons are taken to have one mean free path λ, which isn't calculated. Correlations that make electrons heavier are left out."], "caution": "The crystal's structure or ground state is in some doubt; see the notes after the results.", "values": {"plasma_frequency_eV": 3.78, "rms_fermi_velocity_1e5_m_per_s": 5.68, "resistivity_times_mean_free_path_1e-16_ohm_m2": 20.8, "lowest_plasma_frequency_eV": 3.42, "highest_plasma_frequency_eV": 3.96, "resistivity_times_mean_free_path_along_best_axis_1e-16_ohm_m2": 18.3, "resistivity_times_mean_free_path_along_worst_axis_1e-16_ohm_m2": 26.1}, "structure": {"cell": {"a": 6.712, "b": 6.714, "c": 6.7, "beta": 90.56}, "sites": [["Pt", "2a", 0.2459, 0, -0.0002], ["Pt", "2a", 0.2491, 0.4961, 0.4963], ["Bi", "2a", 0.1199, 0.8677, 0.3711], ["Bi", "2a", 0.3792, 0.1259, 0.6276], ["Bi", "2a", 0.3772, 0.6263, 0.8705], ["Te", "2a", 0.1228, 0.3688, 0.1297]], "relaxed_in": "r²SCAN+rVV10", "starting_structure": "a guess, made by putting other elements into another crystal's structure, and relaxing or resizing it with learned potentials"}, "ground_state": {"method": "r²SCAN+rVV10", "program": "dft", "energy_above_hull_meV_per_atom": 9, "magnetic_order": "none"}, "notes_on_the_results": {"notes": ["The plasma frequency is 3.96 eV along b, 3.94 at 9° from [101] and 3.42 at 9° from [10−1], with a root mean square of 3.78. On their own k-mesh, these sums have 0.43 states per eV and atom at the Fermi level.", "The resistivity times λ is 18.3 × 10⁻¹⁶ Ω m² at 8° from [101], 19.6 along b and 26.1 at 8° from [10−1], with a harmonic mean of 20.8.", "The remaining notes are on the crystal's structure and ground state.", "Learned potentials relaxed some other structures of this formula and put them higher, and DFT didn't calculate them, so one may still be lower."]}, "run_times": {"this_property": ["r²SCAN+rVV10 single point with band energies, 5 runs (12 atoms, 150 k-points): from 16 s (bands at 78 k-points) to 66 s (bands at 510 k-points) on 16 vCPUs, summing to 3.0 min.", "BoltzTraP2, band interpolation and Boltzmann transport, 3 runs (12 atoms, 5 bands): from 5 s (78 irreducible k-points) to 6 s (510 irreducible k-points) on 4 vCPUs (AMD EPYC), summing to 16 s.", "Together these used 49 vCPU-minutes."]}}